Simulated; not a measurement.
{"material": "amorphous Ge₁₇Se₈₃", "family": "chalcogenide glasses", "design": {"Ge": 17, "As": 0, "Sb": 0, "Si": 0, "Ga": 0, "chalcogens": {"Se": 100}}, "nominal_atomic_percent": {"Ge": 17, "Se": 83.0}, "method": "One small cell of this glass, which a learned potential quenched from the melt. r²SCAN-D3 in the DFT code relaxed the atoms without spin, in a cell whose volume the potential had set, and HSE06 was run on the result. A gap lies between a cell's highest filled and lowest empty levels at Γ. The gap without tail states leaves about four orbitals per hundred atoms out of each band. The formation energy is from the elements' crystals, with no correction. The quench is many orders of magnitude faster than any real melt's, and the glass has no hydrogen or pores, so a deposited film may be denser or lighter. This composition may crystallise or unmix when it is really melted. In tests r²SCAN-D3 lowered the potential's resting cells by 20 to 75 meV/atom, so the potential's structures are approximate.", "check_against_measurements": "None of these values has been checked against measurements.", "atoms_in_the_cell": {"Ge": 14, "Se": 67}, "shows_crystalline_order": false, "formation_energy_ev_per_atom": -0.065, "r2scan_gap_ev": 1.332, "r2scan_gap_without_tail_states_ev": 1.712, "hse06_gap_ev": 1.95, "hse06_gap_without_tail_states_ev": 2.334, "relaxation": {"converged": true, "steps": 37, "energy_change_ev": -4.193, "largest_force_left_ev_per_angstrom": 0.047}, "structure_from_the_learned_potential": {"cubic_cell_side_angstrom": 13.757, "positions_angstrom": {"Ge": [[12.25, 8.855, 2.742], [12.711, 12.444, 2.762], [9.779, 12.698, 0.84], [1.621, 10.286, 1.77], [0.461, 9.74, 7.969], [5.087, 6.161, 1.428], [11.508, 5.958, 3.43], [3.919, 13.076, 7.88], [10.92, 10.819, 8.441], [6.661, 6.664, 11.606], [6.633, 1.611, 7.152], [1.524, 1.892, 11.558], [4.869, 9.583, 2.8], [4.17, 2.401, 9.627]], "Se": [[13.325, 7.268, 4.173], [11.532, 10.765, 3.956], [9.967, 3.533, 1.555], [5.359, 7.688, 8.337], [8.733, 9.026, 6.28], [5.627, 10.486, 4.9], [11.467, 12.901, 7.399], [6.778, 11.898, 11.14], [1.937, 8.183, 6.89], [8.52, 7.497, 12.823], [0.446, 13.686, 10.715], [1.71, 4.633, 6.021], [6.181, 13.056, 7.209], [0.684, 11.911, 6.998], [3.236, 4.59, 9.861], [13.473, 7.944, 10.949], [3.919, 5.221, 3.285], [3.346, 12.126, 9.992], [3.013, 10.776, 13.657], [2.934, 11.582, 6.29], [13.526, 9.189, 0.768], [8.674, 10.566, 0.993], [1.311, 12.355, 2.915], [6.663, 4.975, 6.036], [5.527, 2.908, 5.473], [6.304, 4.371, 12.182], [11.97, 0.588, 11.26], [7.237, 6.651, 9.279], [6.682, 4.511, 0.758], [3.465, 6.634, 13.502], [6.465, 7.944, 2.153], [9.722, 0.423, 8.363], [11.405, 11.156, 10.761], [2.699, 8.735, 3.206], [2.711, 3.652, 2.001], [0.799, 6.23, 7.51], [6.991, 0.412, 2.344], [12.035, 8.979, 7.489], [12.188, 4.131, 2.084], [8.952, 1.632, 6.524], [10.322, 7.567, 2.153], [13.614, 3.183, 5.964], [6.828, 0.709, 13.756], [12.106, 12.508, 0.48], [8.966, 0.332, 12.84], [8.573, 10.413, 8.168], [12.101, 2.357, 12.826], [7.958, 10.362, 4.511], [10.128, 4.976, 5.073], [11.349, 8.853, 11.324], [4.774, 6.288, 6.503], [2.925, 1.461, 7.815], [3.761, 1.004, 4.36], [1.089, 9.737, 10.29], [5.253, 10.669, 10.007], [3.828, 1.477, 11.794], [1.049, 3.828, 10.193], [0.552, 2.255, 13.694], [12.124, 0.731, 3.846], [4.056, 1.674, 2.198], [4.73, 8.002, 12.06], [6.504, 2.595, 9.31], [4.881, 11.37, 1.195], [8.639, 4.124, 3.428], [9.29, 0.074, 2.874], [8.086, 9.867, 12.55], [0.537, 1.385, 4.586]]}}, "structure_relaxed_by_dft": {"cubic_cell_side_angstrom": 13.757, "positions_angstrom": {"Ge": [[12.173, 8.934, 2.892], [12.466, 12.668, 2.84], [9.548, 12.425, 0.643], [1.417, 10.62, 1.83], [0.566, 9.402, 7.759], [4.453, 6.278, 1.551], [11.254, 6.027, 3.006], [4.364, 12.575, 8.041], [11.119, 10.842, 8.694], [6.325, 6.647, 11.808], [6.88, 1.406, 7.301], [1.54, 2.059, 11.517], [4.739, 9.734, 2.814], [4.356, 2.093, 9.749]], "Se": [[13.142, 7.037, 4.008], [11.75, 10.867, 4.216], [9.65, 3.284, 1.352], [5.476, 8.19, 8.43], [8.333, 8.307, 6.002], [5.946, 10.843, 4.538], [11.752, 12.9, 7.591], [8.146, 11.882, 10.363], [1.639, 7.676, 6.518], [8.402, 6.951, 13.003], [0.427, 0.577, 9.957], [1.683, 3.94, 6.544], [6.508, 12.864, 7.076], [1.074, 11.49, 6.738], [3.65, 4.348, 9.498], [0.205, 7.703, 10.867], [3.286, 5.521, 3.479], [4.397, 12.093, 10.357], [2.802, 10.931, 13.7], [3.37, 11.143, 6.394], [13.4, 9.369, 0.922], [8.202, 10.466, 0.541], [1.06, 12.815, 2.743], [7.188, 6.297, 5.782], [5.549, 2.868, 5.951], [5.483, 4.479, 12.29], [12.143, 0.432, 11.175], [7.137, 7.022, 9.597], [5.887, 4.475, 0.848], [3.067, 6.941, 13.495], [6.061, 7.845, 2.275], [10.373, 0.832, 8.465], [11.932, 10.855, 10.973], [2.512, 9.205, 3.413], [2.387, 3.58, 2.549], [0.669, 5.784, 7.655], [7.373, 1.042, 2.327], [12.007, 8.974, 7.532], [11.484, 4.764, 0.972], [9.125, 1.731, 6.637], [10.123, 7.968, 2.229], [0.096, 2.361, 6.024], [6.676, 0.482, 0.177], [11.881, 12.625, 0.522], [8.784, 0.398, 12.929], [8.789, 10.51, 8.509], [12.118, 2.489, 12.282], [8.016, 9.749, 4.196], [9.994, 4.762, 4.55], [11.709, 8.637, 11.456], [4.994, 6.796, 6.612], [3.113, 0.858, 8.121], [3.997, 1.365, 4.969], [1.362, 9.476, 10.025], [6.203, 10.675, 10.874], [3.76, 1.433, 11.958], [1.503, 4.227, 10.479], [0.319, 2.145, 13.542], [11.509, 0.896, 3.809], [4.086, 1.951, 2.718], [4.676, 8.267, 12.442], [6.695, 2.15, 9.567], [4.618, 11.558, 1.272], [8.382, 4.592, 2.818], [8.656, 12.864, 2.835], [8.646, 9.182, 12.31], [13.311, 2.358, 3.639]]}}, "run_times": ["a learned potential's quench at 0.5 K/ps in LAMMPS, 4 melts to a run, 4 runs (400 atoms): 4,042 to 4,961 s each on 4 vCPUs (AMD EPYC, Intel Xeon).", "a learned potential's quench of 6 small cells in LAMMPS (81 atoms): 242 s on 4 vCPUs (AMD EPYC).", "r²SCAN-D3 relaxation, 6 runs (78 to 82 atoms): 288 to 398 s each on 16 vCPUs (AMD EPYC, Intel Xeon).", "r²SCAN-D3 single point, 6 runs (78 to 82 atoms): 11 to 29 s each on 16 vCPUs (AMD EPYC, Intel Xeon).", "HSE06 single point, 6 runs (78 to 82 atoms): 45 to 91 s each on 16 vCPUs (AMD EPYC, Intel Xeon)."]}